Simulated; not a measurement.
{"formula": "FrLiCdSe2", "space_group": "I-4m2", "property": "band gap", "method": {"name": "HSE06, without phonons or spin–orbit coupling, but for the values that name the coupling", "program": "dft", "known_error": "In our tests on 150 semiconductors to which it gave 1 to 4 eV, HSE06 missed the measured gap by 0.3 eV on average, and was up to about 1 eV too narrow in ionic ones."}, "notes": ["The change that spin–orbit coupling makes to the gap is from HSE06 made self-consistent with it.", "In our tests on 16 gaps under 4 eV, HSE06 with the coupling was 0.2 eV narrower than measured on average, and it can be 1 eV narrower in an ionic crystal.", "The remaining notes are on the crystal's structure and ground state.", "Nearly all the compounds of Fr from which the hull is built are copies of like elements' compounds, so a missing competing phase is likelier than usual."], "structure": {"cell": {"a": 4.395, "c": 14.835}, "sites": [["Fr", "2a", 0, 0, 0], ["Li", "2c", 0, 0.5, 0.25], ["Cd", "2d", 0, 0.5, 0.75], ["Se", "4e", 0, 0, 0.3512]], "relaxed_in": "r²SCAN+rVV10", "starting_structure": "a guess, made by putting other elements into another crystal's structure, with its cell estimated from like compounds, by learned potentials and a fit to DFT's volumes"}, "values": {"band_gap_eV": 2.46, "gap_type": "direct", "valence_top_at": "Γ", "conduction_bottom_at": "Γ", "least_direct_gap_eV": 2.46, "band_gap_with_spin_orbit_eV": 2.3, "least_direct_gap_with_spin_orbit_eV": 2.3}, "ground_state": {"method": "r²SCAN+rVV10", "program": "dft", "energy_above_hull_meV_per_atom": 0, "band_gap_eV": 2.05, "band_gap_with_spin_orbit_eV": 1.91, "magnetic_order": "none"}, "run_times": {"this_property": ["HSE06 single point with band energies (5 atoms, 64 k-points, bands at 1 k-point): 18 s on 16 vCPUs (Intel Xeon).", "HSE06 single point (5 atoms, 32 k-points): 6 s on 16 vCPUs (AMD EPYC).", "HSE06+SOC single point (5 atoms, 32 k-points): 9.7 min on 16 vCPUs (Intel Xeon).", "Together these used 2.7 vCPU-hours."]}}